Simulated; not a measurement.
{"material": "P4/mmm MnIr(101) on P2₁/c La₂Si₂O₇(001)", "family": "metals on semiconductors and insulators", "design": {"substrate": "La2Si2O7", "film": "MnIr", "fit": 1}, "method": "One abrupt interface between two stoichiometric slabs in vacuum, at 0 K, with the film strained to the substrate. Indices are on the axes of each space group's standard setting. Each crystal was relaxed beforehand in r²SCAN+rVV10 in VASP. The learned potential PET-MAD ranked its faces and endings, and with D3 chose the arrangement, and but for magnetic metals and some other magnets set the film's thinning and inner displacements and each slab's far face, which DFT holds as they are. r²SCAN+rVV10 in our DFT code (PAW, 480 eV, dipole correction) relaxed up to 6 Å on each side of the interface, and the same atoms of each slab alone, for up to three pairs of endings. The values are those of the pair with the highest work of separation less the cost of its two cuts, which is the potential's less what the bare slabs gain in DFT. Band edges are those of the unstrained bulk crystals in HSE06, plus any spin–orbit shift from r²SCAN in VASP, lined up by the atoms' potentials in each slab's middle, and followed to the interface along any field there.", "check_against_measurements": {"summary": "The barriers were compared with published measurements on 249 pairs, whatever face was measured and with a pair's two barriers related by its measured gap, and were 0.45 eV off for electrons and 0.53 for holes (root mean square), with the largest misses on wide gaps. Their differences between two substrates under one metal beat predicting none, though for electrons only narrowly without the gaps of over 5 eV, but those between two metals on one substrate didn't: they were 0.44 eV off against 0.38, though 70% of those measured at 0.2 eV or more had the right sign. The works were compared with those of 62 pairs, mostly from liquid drops on ceramics or glass and then raised by 28% (the median by which the solid metals' calculated surface energies exceed their liquids' measured surface tensions), and were 0.76 J/m² too high on average, most of all on nitrides, SiC and diamond, and their differences were worse than predicting none (1.04 against 0.54 J/m²). The dipole is unchecked. Where two metals' barriers were calculated to differ by 0.65 eV or more, the measured difference was typically a third of that, so a ranking of metals is the calculation's, and may not hold in real contacts. The 25 electron barriers that were calculated at 0.6 eV or less, with 1.5 eV or more for holes, were 0.5 eV too low on average. About a fifth of the library was added after this comparison: most of its magnets, ordered alloys and semimetals, every crystal of over 24 atoms, and those with Pr, Nd or a noble gas. Eleven electron barriers with those metals, seven of them Cr's, were then 0.77 eV off, or 0.43 without Cr on BN, which was 2.2 eV too low. Three more were stopped unfinished.", "properties": {"electron barrier": {"bar": "missed, with an error in a change of substrate of 0.63 eV, against a bar of 0.40 and 1.31 for predicting no change", "least_change_taken_as_resolved": "0.65 eV"}, "hole barrier": {"bar": "missed, with an error in a change of substrate of 0.80 eV, against a bar of 0.40 and 1.71 for predicting no change", "least_change_taken_as_resolved": "0.8 eV"}}, "failed": {"a barrier's change between two metals on one substrate": "an error of 0.44 eV, against a bar of 0.40 and 0.38 for predicting no change", "work of separation": "an error in a change of 1.04 J/m², against a bar of 0.45 and 0.54 for predicting no change"}}, "known_limit": "Against measurements of liquid metals on crystals with a gap, this method's works of separation did worse than predicting no change. They are those of ideal, clean faces, and can be many times the measured ones, above all on diamond, SiC and nitrides.", "warnings": ["r²SCAN often makes a magnetic metal's moments too large, as it may MnIr's.", "Only those faces of La₂Si₂O₇ that have small cells were tried, so it may have one of lower energy.", "Nothing tests how far the two crystals would react in time, or whether this interface could be grown. Other faces, endings or oxygen contents can give very different values."], "substrate": {"formula": "La2Si2O7", "space_group": "P2_1/c", "lattice_lengths_A": [5.424, 8.746, 14.177], "face": "(001)", "cells_in_the_ending": 1, "outer_planes_before_relaxing": "LaO₂, SiO at 0.9 Å, LaO₂ at 2.1 Å, O₂ at 2.4 Å", "on_the_relaxed_bare_face": "each element's outermost atom lies at a depth of 0.0 Å for O, 1.0 Å for La and 1.1 Å for Si", "hse06_gap_eV": 6.95, "r2scan_rvv10_gap_without_spin_orbit_coupling_eV": 5.57, "spin_orbit_coupling_included": true, "bare_ionisation_energy_eV": 7.47, "bare_electron_affinity_eV": 0.52}, "film": {"formula": "MnIr", "space_group": "P4/mmm", "lattice_lengths_A": [2.728, 2.728, 3.598], "face": "(101)", "cells_in_the_ending": 1, "outer_planes_before_relaxing": "Mn₂Ir₂, Mn₂Ir₂ at 2.2 Å", "on_the_relaxed_bare_face": "each element's outermost atom lies at a depth of 0.0 Å for Mn and 0.2 Å for Ir", "note": "The lattice lengths are the unstrained crystal's, and the bare levels the strained film's.", "bare_work_function_eV": 5.05}, "fit": "2 cells of MnIr(101) on 1 of La₂Si₂O₇(001), with [010] along [100], in 47.4 Å² and 114 atoms; the film is strained by −0.6% and −3.2% in the plane and +2.1% along its normal", "values": {"electron_barrier_eV": 3.05, "hole_barrier_eV": 3.9, "work_of_separation_J_per_m2": 1.35, "shortest_distance_across_A": 1.97, "interface_dipole_eV": 1.48}, "standard_errors": {}, "definitions": {"electron_barrier_eV": "The substrate's conduction edge less the Fermi level.", "hole_barrier_eV": "The Fermi level less the substrate's valence edge.", "work_of_separation_J_per_m2": "The energy to part the interface into two relaxed slabs, with the film still strained.", "shortest_distance_across_A": "The shortest distance between an atom of the substrate and one of the film.", "interface_dipole_eV": "How far joining raises the film's levels against the substrate's, from where a common vacuum level puts them."}, "search": ["the learned potential PET-MAD, with D3's dispersion, relaxed 32 placings of 2 pairs of endings, and has a work of separation of 1.46 J/m² for this one", "La₂Si₂O₇ ends, before relaxing and in one cell of its face, in LaO₂, SiO at 0.9 Å, LaO₂ at 2.1 Å, O₂ at 2.4 Å", "MnIr ends, before relaxing and in one cell of its face, in Mn₂Ir₂, Mn₂Ir₂ at 2.2 Å", "MnIr's (101) is (111) on the fcc-like axes that are often used for it", "the potential has no spin, and was given V in place of Mn", "in the search, magnetic MnIr kept its bulk's structure throughout"], "other_endings": ["in the same DFT with La₂Si₂O₇ ending in LaO, O at 0.4 Å, SiO at 1.2 Å, LaO₂ at 2.4 Å, which ranks 0.16 J/m² behind: electron barrier 3.53 eV, hole barrier 3.42 eV, dipole +1.96 eV and work of separation 1.30 J/m², with a bare ionisation energy of 6.51 eV for La₂Si₂O₇ and Mn–O nearest across (its joined cell's furthest atom, of Mn, moved 0.59 Å)"], "bonding": "shortest distance across 1.97 Å (Mn–O, the film's atom first); contacts within 1.17 times their covalent radii and 0.7 Å of both atoms' shortest: Mn–O 4.2 per nm² at 1.97 Å, Ir–La 2.1 per nm² at 2.85 Å", "magnetism": ["bulk MnIr is antiferromagnetic, with 3.4 µB on Mn, which came lowest from 6 collinear starts in VASP's r²SCAN before it was relaxed, by 252 meV for each magnetic atom; longer and non-collinear orders weren't tried, and the real crystal's may differ", "in our DFT code's spheres, which differ from VASP's, its magnetic atoms nearest the interface have 3.1 to 3.7 µB on Mn, against 3.8 µB on Mn at the bare face; inside the slab they have 3.2 to 3.3 µB on Mn", "MnIr's cells are counted as magnetic ones, and its slab's moments needn't cancel", "with spins started as in the bulk, the joined cell has 0.0 µB, and its parts 0.0"], "moments_of_the_structures_atoms_bohr_magnetons": [0.0, 0.0, -0.0, -0.0, 0.0, 0.0, -0.0, 0.0, 0.0, 0.0, -0.0, -0.0, 0.0, -0.0, 0.0, -0.0, 0.0, 0.0, -0.0, -0.0, 0.0, 0.0, 0.0, 0.0, -0.0, -0.0, 0.0, 0.0, -0.0, 0.0, -0.0, 0.0, -0.0, -0.0, 0.0, -0.0, 0.0, -0.0, 0.0, -0.0, -0.0, 0.0, 0.0, -0.0, 0.0, 0.0, 0.0, 0.0, -0.0, 0.0, 0.0, -0.0, 0.0, 0.0, 0.0, 0.0, 0.0, -0.0, -0.0, -0.0, 0.0, -0.0, -0.0, -0.0, 0.02, -0.02, 3.71, 0.0, -3.71, -0.0, 3.37, -0.0, -3.38, 0.0, 3.26, 0.0, -3.25, 0.0, 3.23, 0.0, -3.26, 0.0, 3.23, -0.0, -3.24, -0.0, 3.09, -0.0, -3.67, -0.0, 3.71, 0.0, -3.71, 0.0, 3.38, 0.0, -3.37, 0.0, 3.25, 0.0, -3.26, 0.0, 3.26, 0.0, -3.23, -0.0, 3.24, 0.0, -3.23, -0.0, 3.67, -0.0, -3.1, -0.0], "structure": {"cell_A": [[5.424, 0.0, 0.0], [0.0, 8.746, 0.0], [0.0, 0.0, 46.08]], "symbols": "O O La Si O O La O O O Si Si O O O La O O Si La O O O O La Si O O La O O O Si Si O O O La O O Si La O O O O La Si O O La O O O Si Si O O O La O O Si La O O Mn Ir Mn Ir Mn Ir Mn Ir Mn Ir Mn Ir Mn Ir Mn Ir Mn Ir Mn Ir Mn Ir Mn Ir Mn Ir Mn Ir Mn Ir Mn Ir Mn Ir Mn Ir Mn Ir Mn Ir Mn Ir Mn Ir Mn Ir Mn Ir", "substrate_atoms": 66, "positions_from_the_learned_potential_A": [[0.54, 3.92, 7.22], [3.5, 3.25, 6.6], [1.68, 2.15, 7.14], [4.41, 4.22, 7.54], [4.05, 5.78, 7.58], [1.25, 6.98, 8.75], [4.32, 7.54, 8.83], [0.1, 1.23, 8.81], [4.15, 3.62, 9.08], [2.94, 1.24, 9.04], [4.28, 2.06, 9.51], [1.47, 6.64, 10.29], [2.85, 7.35, 10.79], [1.41, 5.08, 10.76], [0.22, 7.45, 11.01], [1.46, 0.93, 11.06], [4.53, 1.91, 11.1], [1.96, 2.87, 12.19], [1.58, 4.43, 12.25], [4.2, 7.08, 12.94], [2.81, 5.11, 13.06], [0.22, 4.67, 13.13], [2.73, 0.29, 13.23], [0.14, 0.74, 13.29], [4.17, 2.7, 13.42], [1.37, 0.06, 14.11], [0.98, 7.25, 14.17], [3.78, 6.43, 15.24], [1.49, 5.32, 15.29], [2.77, 3.1, 15.43], [1.54, 0.69, 15.6], [0.18, 3.02, 15.68], [1.55, 2.23, 16.11], [4.07, 6.52, 16.82], [0.01, 5.73, 17.24], [4.07, 8.06, 17.33], [2.84, 5.65, 17.5], [4.12, 3.43, 17.63], [1.83, 2.32, 17.69], [4.63, 1.5, 18.76], [4.24, 8.68, 18.82], [1.44, 6.04, 19.51], [0.05, 8.01, 19.63], [2.88, 8.45, 19.7], [5.39, 4.08, 19.8], [2.8, 3.64, 19.86], [1.41, 1.67, 19.99], [4.04, 4.3, 20.69], [3.66, 5.86, 20.76], [1.03, 6.63, 21.85], [4.17, 7.83, 21.82], [5.38, 1.3, 21.94], [4.19, 3.67, 22.19], [2.74, 1.41, 22.17], [4.13, 2.11, 22.67], [1.32, 6.7, 23.42], [2.67, 7.54, 23.78], [1.33, 5.26, 24.14], [0.13, 7.67, 24.02], [1.29, 1.2, 24.2], [4.35, 1.8, 24.22], [1.43, 2.98, 25.51], [1.34, 4.56, 25.65], [4.05, 6.89, 25.71], [2.64, 5.19, 26.41], [0.02, 5.15, 26.4], [2.7, 1.56, 39.48], [1.34, 8.12, 39.48], [2.7, 5.93, 39.48], [4.05, 8.12, 39.48], [2.7, 7.53, 37.26], [4.05, 0.97, 37.26], [2.7, 3.16, 37.26], [1.34, 0.97, 37.26], [2.7, 4.75, 35.04], [1.34, 2.57, 35.04], [2.7, 0.38, 35.04], [4.05, 2.57, 35.04], [2.7, 1.98, 32.83], [1.34, 8.54, 32.83], [2.7, 6.35, 32.83], [4.05, 8.54, 32.83], [2.7, 7.95, 30.61], [4.05, 1.39, 30.61], [2.7, 3.57, 30.61], [1.34, 1.39, 30.61], [2.7, 5.17, 28.39], [4.05, 7.36, 28.39], [2.7, 0.8, 28.39], [4.05, 2.98, 28.39], [5.41, 5.93, 39.48], [4.05, 3.75, 39.48], [5.41, 1.56, 39.48], [1.34, 3.75, 39.48], [5.41, 3.16, 37.26], [1.34, 5.34, 37.26], [5.41, 7.53, 37.26], [4.05, 5.34, 37.26], [5.41, 0.38, 35.04], [4.05, 6.94, 35.04], [5.41, 4.75, 35.04], [1.34, 6.94, 35.04], [5.41, 6.35, 32.83], [4.05, 4.16, 32.83], [5.41, 1.98, 32.83], [1.34, 4.16, 32.83], [5.41, 3.57, 30.61], [1.34, 5.76, 30.61], [5.41, 7.95, 30.61], [4.05, 5.76, 30.61], [5.41, 0.8, 28.39], [1.34, 2.98, 28.39], [5.41, 5.17, 28.39], [1.34, 7.36, 28.39]], "relaxed_positions_A": [[0.54, 3.92, 7.22], [3.5, 3.25, 6.6], [1.68, 2.15, 7.14], [4.41, 4.22, 7.54], [4.05, 5.78, 7.58], [1.25, 6.98, 8.75], [4.32, 7.54, 8.83], [0.1, 1.23, 8.81], [4.15, 3.62, 9.08], [2.94, 1.24, 9.04], [4.28, 2.06, 9.51], [1.47, 6.64, 10.29], [2.85, 7.35, 10.79], [1.41, 5.08, 10.76], [0.22, 7.45, 11.01], [1.46, 0.93, 11.06], [4.53, 1.91, 11.1], [1.96, 2.87, 12.19], [1.58, 4.43, 12.25], [4.2, 7.08, 12.94], [2.81, 5.11, 13.06], [0.22, 4.67, 13.13], [2.73, 0.29, 13.23], [0.14, 0.74, 13.29], [4.17, 2.7, 13.42], [1.37, 0.06, 14.11], [0.98, 7.25, 14.17], [3.78, 6.43, 15.24], [1.49, 5.32, 15.29], [2.77, 3.1, 15.43], [1.54, 0.69, 15.6], [0.18, 3.02, 15.68], [1.55, 2.23, 16.11], [4.07, 6.52, 16.82], [0.01, 5.73, 17.24], [4.07, 8.06, 17.33], [2.84, 5.65, 17.5], [4.12, 3.43, 17.63], [1.83, 2.32, 17.69], [4.63, 1.5, 18.76], [4.24, 8.68, 18.82], [1.44, 6.04, 19.51], [0.05, 8.01, 19.63], [2.88, 8.45, 19.7], [5.39, 4.08, 19.8], [2.8, 3.64, 19.86], [1.41, 1.67, 19.99], [4.04, 4.3, 20.7], [3.66, 5.86, 20.77], [1.03, 6.69, 21.82], [4.17, 7.84, 21.83], [5.38, 1.3, 21.94], [4.18, 3.66, 22.2], [2.74, 1.4, 22.17], [4.13, 2.1, 22.67], [1.32, 6.69, 23.4], [2.68, 7.5, 23.8], [1.32, 5.19, 24.03], [0.13, 7.63, 24.03], [1.29, 1.2, 24.19], [4.34, 1.78, 24.22], [1.44, 2.98, 25.49], [1.34, 4.56, 25.56], [4.05, 6.97, 25.77], [2.63, 5.23, 26.31], [0.02, 5.16, 26.3], [2.7, 1.43, 39.42], [1.34, 7.99, 39.42], [2.7, 5.8, 39.42], [4.05, 7.99, 39.42], [2.7, 7.4, 37.2], [4.05, 0.84, 37.2], [2.7, 3.02, 37.2], [1.34, 0.84, 37.2], [2.7, 4.62, 34.98], [1.34, 2.43, 34.98], [2.7, 0.25, 34.98], [4.05, 2.43, 34.98], [2.7, 1.87, 32.78], [1.34, 8.45, 32.84], [2.69, 6.25, 32.78], [4.05, 8.44, 32.82], [2.67, 7.85, 30.68], [4.05, 1.28, 30.57], [2.69, 3.48, 30.65], [1.34, 1.29, 30.59], [2.68, 5.24, 28.28], [4.05, 7.47, 28.58], [2.69, 0.85, 28.25], [4.05, 3.02, 28.54], [5.41, 5.8, 39.42], [4.05, 3.61, 39.42], [5.41, 1.43, 39.42], [1.34, 3.61, 39.42], [5.41, 3.02, 37.2], [1.34, 5.21, 37.2], [5.41, 7.4, 37.2], [4.05, 5.21, 37.2], [5.41, 0.25, 34.98], [4.05, 6.81, 34.98], [5.41, 4.62, 34.98], [1.34, 6.81, 34.98], [5.41, 6.25, 32.78], [4.05, 4.07, 32.82], [5.4, 1.87, 32.78], [1.34, 4.06, 32.82], [5.41, 3.48, 30.65], [1.34, 5.66, 30.56], [5.43, 7.85, 30.68], [4.05, 5.66, 30.56], [5.41, 0.85, 28.25], [1.34, 3.01, 28.53], [5.42, 5.23, 28.27], [1.34, 7.46, 28.53]], "largest_force_eV_per_A": 0.037}, "run_times": ["structure search with the learned potential PET-MAD and D3 (114 atoms): 455 s on 16 vCPUs (AMD EPYC).", "r²SCAN+rVV10 potentials and edges of a bulk crystal in our DFT code (44 atoms): 11 s on 16 vCPUs (AMD EPYC).", "HSE06 band edges of a bulk crystal in our DFT code (44 atoms): 19 s on 60 vCPUs (AMD EPYC).", "r²SCAN+rVV10 relaxation of a slab in our DFT code, 5 runs (48 to 114 atoms): 78 to 2,492 s each on 16 vCPUs (AMD EPYC, Intel Xeon).", "r²SCAN+rVV10 single point of a slab in our DFT code, 2 runs (114 atoms): 200 to 325 s each on 60 vCPUs (AMD EPYC, Intel Xeon).", "r²SCAN+rVV10 single point of a slab in our DFT code, 3 runs (48 to 66 atoms): 54 to 224 s each on 16 vCPUs (AMD EPYC, Intel Xeon)."]}